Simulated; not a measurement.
{"material": "P-3m1 Ta₂C(01-11) on F-43m ScNiSb(110)", "family": "metals on semiconductors and insulators", "design": {"substrate": "ScNiSb", "film": "Ta2C", "fit": 1}, "method": "One abrupt interface between two stoichiometric slabs in vacuum, at 0 K, with the film strained to the substrate. Indices are on the axes of each space group's standard setting. Each crystal was relaxed beforehand in r²SCAN+rVV10 in VASP. The learned potential PET-MAD ranked its faces and endings, and with D3 chose the arrangement, and but for magnetic metals and some other magnets set the film's thinning and inner displacements and each slab's far face, which DFT holds as they are. r²SCAN+rVV10 in our DFT code (PAW, 480 eV, dipole correction) relaxed up to 6 Å on each side of the interface, and the same atoms of each slab alone, for up to three pairs of endings. The values are those of the pair with the highest work of separation less the cost of its two cuts, which is the potential's less what the bare slabs gain in DFT. Band edges are those of the unstrained bulk crystals in HSE06, plus any spin–orbit shift from r²SCAN in VASP, lined up by the atoms' potentials in each slab's middle, and followed to the interface along any field there.", "check_against_measurements": {"summary": "The barriers were compared with published measurements on 249 pairs, whatever face was measured and with a pair's two barriers related by its measured gap, and were 0.45 eV off for electrons and 0.53 for holes (root mean square), with the largest misses on wide gaps. Their differences between two substrates under one metal beat predicting none, though for electrons only narrowly without the gaps of over 5 eV, but those between two metals on one substrate didn't: they were 0.44 eV off against 0.38, though 70% of those measured at 0.2 eV or more had the right sign. The works were compared with those of 62 pairs, mostly from liquid drops on ceramics or glass and then raised by 28% (the median by which the solid metals' calculated surface energies exceed their liquids' measured surface tensions), and were 0.76 J/m² too high on average, most of all on nitrides, SiC and diamond, and their differences were worse than predicting none (1.04 against 0.54 J/m²). The dipole is unchecked. Where two metals' barriers were calculated to differ by 0.65 eV or more, the measured difference was typically a third of that, so a ranking of metals is the calculation's, and may not hold in real contacts. The 25 electron barriers that were calculated at 0.6 eV or less, with 1.5 eV or more for holes, were 0.5 eV too low on average. About a fifth of the library was added after this comparison: most of its magnets, ordered alloys and semimetals, every crystal of over 24 atoms, and those with Pr, Nd or a noble gas. Eleven electron barriers with those metals, seven of them Cr's, were then 0.77 eV off, or 0.43 without Cr on BN, which was 2.2 eV too low. Three more were stopped unfinished.", "properties": {"electron barrier": {"bar": "missed, with an error in a change of substrate of 0.63 eV, against a bar of 0.40 and 1.31 for predicting no change", "least_change_taken_as_resolved": "0.65 eV"}, "hole barrier": {"bar": "missed, with an error in a change of substrate of 0.80 eV, against a bar of 0.40 and 1.71 for predicting no change", "least_change_taken_as_resolved": "0.8 eV"}}, "failed": {"a barrier's change between two metals on one substrate": "an error of 0.44 eV, against a bar of 0.40 and 0.38 for predicting no change", "work of separation": "an error in a change of 1.04 J/m², against a bar of 0.45 and 0.54 for predicting no change"}}, "known_limit": "Against measurements of liquid metals on crystals with a gap, this method's works of separation did worse than predicting no change. They are those of ideal, clean faces, and can be many times the measured ones, above all on diamond, SiC and nitrides. Our DFT code often warns that a k-mesh, which is shifted off Γ, lacks the crystal's symmetry. For 107 bulk crystals with that warning, the HSE06 gaps were within 0.1 eV of VASP's. Its effect on the slabs is untested.", "warnings": ["Nothing tests how far the two crystals would react in time, or whether this interface could be grown. Other faces, endings or oxygen contents can give very different values."], "caution": "Some of these results are doubtful; see the notes after them.", "substrate": {"formula": "ScNiSb", "space_group": "F-43m", "lattice_lengths_A": [6.066, 6.066, 6.066], "face": "(110)", "cells_in_the_ending": 1, "outer_planes_before_relaxing": "ScNiSb, ScNiSb at 2.1 Å", "on_the_relaxed_bare_face": "each element's outermost atom lies at a depth of 0.0 Å for Sb, 0.2 Å for Sc and 0.3 Å for Ni", "hse06_gap_eV": 0.36, "r2scan_rvv10_gap_without_spin_orbit_coupling_eV": 0.35, "spin_orbit_coupling_included": true, "bare_ionisation_energy_eV": 4.02, "bare_electron_affinity_eV": 3.66}, "film": {"formula": "Ta2C", "space_group": "P-3m1", "lattice_lengths_A": [3.103, 3.103, 4.935], "face": "(01-11)", "cells_in_the_ending": 1, "outer_planes_before_relaxing": "TaC, Ta at 0.4 Å, TaC at 2.5 Å, Ta at 2.7 Å", "on_the_relaxed_bare_face": "each element's outermost atom lies at a depth of 0.0 Å for C and 0.1 Å for Ta", "note": "The lattice lengths are the unstrained crystal's, and the bare levels the strained film's.", "bare_work_function_eV": 4.54}, "fit": "6 cells of Ta₂C(01-11) on 4 of ScNiSb(110), with [10-1-1] along [1-1-2], in 104.1 Å² and 222 atoms; the film is strained by +2.1% and −2.5% in the plane and +0.2% along its normal", "values": {"electron_barrier_eV": 0.3, "hole_barrier_eV": 0.06, "work_of_separation_J_per_m2": 2.65, "shortest_distance_across_A": 1.93, "interface_dipole_eV": 0.57}, "standard_errors": {}, "definitions": {"electron_barrier_eV": "The substrate's conduction edge less the Fermi level.", "hole_barrier_eV": "The Fermi level less the substrate's valence edge.", "work_of_separation_J_per_m2": "The energy to part the interface into two relaxed slabs, with the film still strained.", "shortest_distance_across_A": "The shortest distance between an atom of the substrate and one of the film.", "interface_dipole_eV": "How far joining raises the film's levels against the substrate's, from where a common vacuum level puts them."}, "search": ["the learned potential PET-MAD, with D3's dispersion, relaxed 32 placings, and has a work of separation of 2.85 J/m² for this one", "ScNiSb ends, before relaxing and in one cell of its face, in ScNiSb, ScNiSb at 2.1 Å", "Ta₂C ends, before relaxing and in one cell of its face, in TaC, Ta at 0.4 Å, TaC at 2.5 Å, Ta at 2.7 Å"], "other_endings": [], "bonding": "shortest distance across 1.93 Å (C–Ni, the film's atom first); contacts within 1.17 times their covalent radii and 0.7 Å of both atoms' shortest: C–Ni 1.0 per nm² at 1.93 Å, C–Sc 2.9 per nm² at 2.36–2.61 Å, Ta–Ni 5.8 per nm² at 2.48–3.12 Å, Ta–Sb 9.6 per nm² at 2.87–3.36 Å, Ta–Sc 5.8 per nm² at 2.93–3.21 Å", "structure": {"cell_A": [[4.289, 6.066, 0.0], [-12.867, 6.066, 0.0], [0.0, 0.0, 48.0]], "symbols": "Sc Ni Sb Sc Ni Sb Sc Ni Sb Sc Ni Sb Sc Ni Sb Sc Ni Sb Sc Ni Sb Sc Ni Sb Sc Ni Sb Sc Ni Sb Sc Ni Sb Sc Ni Sb Sc Ni Sb Sc Ni Sb Sc Ni Sb Sc Ni Sb Sc Ni Sb Sc Ni Sb Sc Ni Sb Sc Ni Sb Sc Ni Sb Sc Ni Sb Sc Ni Sb Sc Ni Sb Sc Ni Sb Sc Ni Sb Sc Ni Sb Sc Ni Sb Sc Ni Sb Sc Ni Sb Sc Ni Sb Sc Ni Sb Sc Ni Sb Sc Ni Sb Sc Ni Sb Sc Ni Sb Sc Ni Sb Sc Ni Sb Sc Ni Sb Sc Ni Sb Sc Ni Sb Sc Ni Sb Sc Ni Sb Sc Ni Sb Ta C Ta Ta C Ta Ta C Ta Ta C Ta Ta C Ta Ta C Ta Ta C Ta Ta C Ta Ta C Ta Ta C Ta Ta C Ta Ta C Ta Ta C Ta Ta C Ta Ta C Ta Ta C Ta Ta C Ta Ta C Ta Ta C Ta Ta C Ta Ta C Ta Ta C Ta Ta C Ta Ta C Ta Ta C Ta Ta C Ta Ta C Ta Ta C Ta Ta C Ta Ta C Ta", "substrate_atoms": 132, "positions_from_the_learned_potential_A": [[-8.58, 6.03, 7.43], [-6.43, 10.52, 7.53], [-8.58, 9.08, 7.23], [-6.43, 9.09, 9.48], [-8.58, 7.57, 9.52], [-10.72, 6.08, 9.51], [-8.58, 6.07, 11.64], [-6.43, 10.61, 11.65], [-8.58, 9.1, 11.64], [-6.43, 9.1, 13.77], [-8.58, 7.58, 13.77], [-6.43, 6.07, 13.77], [-12.87, 6.07, 15.92], [-6.43, 10.62, 15.92], [-8.58, 9.1, 15.92], [-6.43, 9.1, 18.06], [-8.58, 7.58, 18.06], [-6.43, 6.07, 18.06], [-8.58, 6.07, 20.2], [-6.43, 10.62, 20.2], [-8.58, 9.1, 20.2], [-6.43, 9.1, 22.35], [-8.58, 7.58, 22.35], [-6.43, 6.07, 22.35], [-8.56, 6.06, 24.53], [-6.43, 10.63, 24.5], [-8.55, 9.09, 24.48], [-6.43, 9.15, 26.65], [-8.53, 7.56, 26.61], [-6.35, 6.04, 26.74], [-8.52, 6.08, 28.87], [-6.75, 10.93, 28.99], [-8.59, 9.11, 28.74], [-4.29, 6.03, 7.43], [-6.43, 4.45, 7.53], [-4.29, 9.08, 7.23], [-2.14, 9.09, 9.48], [-4.29, 7.57, 9.52], [-6.43, 6.08, 9.51], [-4.29, 6.07, 11.64], [-6.43, 4.55, 11.65], [-4.29, 9.1, 11.64], [-6.43, 3.03, 13.77], [-4.29, 7.58, 13.77], [-2.14, 6.07, 13.77], [-8.58, 6.07, 15.92], [-6.43, 4.55, 15.92], [-4.29, 9.1, 15.92], [-6.43, 3.03, 18.06], [-4.29, 7.58, 18.06], [-2.14, 6.07, 18.06], [-4.29, 6.07, 20.2], [-6.43, 4.55, 20.2], [-4.29, 9.1, 20.2], [-6.43, 3.03, 22.35], [-4.29, 7.58, 22.35], [-2.14, 6.07, 22.35], [-4.33, 6.07, 24.46], [-6.44, 4.55, 24.5], [-4.3, 9.11, 24.48], [-6.45, 3.07, 26.62], [-4.3, 7.6, 26.59], [-2.16, 6.12, 26.43], [-3.81, 5.86, 28.76], [-6.17, 4.57, 29.02], [-4.24, 9.02, 28.76], [-8.58, 12.1, 7.43], [2.14, 4.45, 7.53], [0.0, 3.01, 7.23], [-10.72, 9.09, 9.48], [-0.0, 1.51, 9.52], [2.14, 6.08, 9.51], [-12.87, 6.07, 11.64], [2.14, 4.55, 11.65], [-0.0, 3.03, 11.64], [-10.72, 9.1, 13.77], [0.0, 1.52, 13.77], [-10.72, 6.07, 13.77], [-0.0, 6.07, 15.92], [2.14, 4.55, 15.92], [0.0, 3.03, 15.92], [2.14, 3.03, 18.06], [0.0, 1.52, 18.06], [-10.72, 6.07, 18.06], [0.0, 0.0, 20.2], [2.14, 4.55, 20.2], [-0.0, 3.03, 20.2], [2.14, 3.03, 22.35], [0.0, 1.52, 22.35], [-10.72, 6.07, 22.35], [-8.56, 12.12, 24.48], [2.15, 4.53, 24.45], [-0.03, 3.03, 24.49], [-10.69, 9.06, 26.54], [-0.03, 1.49, 26.58], [-10.75, 6.07, 26.69], [3.91, 6.14, 28.85], [2.06, 4.49, 28.54], [0.18, 2.85, 28.8], [0.0, 6.03, 7.43], [-2.14, 4.45, 7.53], [-4.29, 3.01, 7.23], [-2.14, 3.03, 9.48], [-0.0, 7.57, 9.52], [-2.15, 6.08, 9.51], [0.0, 6.07, 11.64], [-2.15, 4.55, 11.65], [-4.29, 3.03, 11.64], [-2.14, 3.03, 13.77], [0.0, 7.58, 13.77], [2.14, 6.07, 13.77], [-4.29, 6.07, 15.92], [-2.14, 4.55, 15.92], [-4.29, 3.03, 15.92], [-2.14, 3.03, 18.06], [0.0, 7.58, 18.06], [2.14, 6.07, 18.06], [0.0, 6.07, 20.2], [-2.14, 4.55, 20.2], [-4.29, 3.03, 20.2], [-2.14, 3.03, 22.35], [0.0, 7.58, 22.35], [2.14, 6.07, 22.35], [0.01, 6.05, 24.42], [-2.15, 4.52, 24.43], [-4.28, 3.05, 24.48], [-2.14, 3.09, 26.75], [-0.02, 7.57, 26.5], [2.09, 6.09, 26.55], [-0.27, 5.75, 28.59], [-2.16, 3.41, 29.43], [-4.46, 2.67, 28.76], [-2.74, 9.26, 40.73], [-3.07, 4.37, 40.77], [-4.14, 2.51, 40.47], [-2.92, 4.43, 38.46], [-4.03, 2.55, 38.35], [-5.86, 3.7, 38.17], [-3.8, 2.59, 36.16], [-5.63, 3.74, 35.97], [-2.45, 7.91, 35.78], [-5.41, 3.77, 33.78], [-2.22, 7.95, 33.55], [-2.63, 3.03, 33.47], [-2.07, 8.0, 31.35], [-3.2, 6.13, 31.15], [-4.24, 4.25, 31.18], [-7.75, 6.23, 40.73], [-3.78, 7.41, 40.77], [-4.86, 5.55, 40.47], [-3.64, 7.46, 38.46], [-4.75, 5.58, 38.35], [-6.57, 6.73, 38.17], [-4.52, 5.63, 36.16], [-6.34, 6.77, 35.97], [-7.46, 4.88, 35.78], [-6.13, 6.8, 33.77], [-7.24, 4.92, 33.61], [-3.33, 6.08, 33.44], [-7.11, 4.93, 31.44], [-3.88, 9.12, 31.39], [-4.98, 7.29, 31.13], [3.69, 6.23, 40.73], [-9.5, 7.41, 40.77], [-10.58, 5.55, 40.47], [-9.36, 7.46, 38.46], [-10.46, 5.58, 38.35], [-12.29, 6.73, 38.17], [-10.23, 5.63, 36.16], [-12.06, 6.77, 35.97], [-8.89, 10.95, 35.78], [-11.83, 6.81, 33.77], [-8.67, 10.98, 33.6], [-9.06, 6.06, 33.45], [-8.5, 10.95, 31.47], [-9.67, 9.1, 31.35], [-10.7, 7.23, 31.04], [-8.46, 9.26, 40.73], [-8.79, 4.37, 40.77], [-5.57, 8.58, 40.47], [-8.64, 4.43, 38.46], [-5.46, 8.61, 38.35], [-7.29, 9.77, 38.17], [-5.23, 8.66, 36.16], [-7.06, 9.8, 35.97], [-8.17, 7.91, 35.78], [-6.84, 9.82, 33.78], [-7.97, 7.94, 33.59], [-4.06, 9.09, 33.5], [-7.85, 7.97, 31.43], [-8.91, 6.09, 31.18], [-5.66, 10.26, 31.13], [-1.31, 3.2, 40.73], [2.65, 4.37, 40.77], [1.58, 2.51, 40.47], [2.79, 4.43, 38.46], [1.69, 2.55, 38.35], [-0.14, 3.7, 38.17], [-10.95, 8.66, 36.16], [0.09, 3.74, 35.97], [-1.02, 1.85, 35.78], [0.32, 3.79, 33.78], [-0.79, 1.89, 33.61], [-9.8, 9.08, 33.49], [-0.64, 1.94, 31.46], [2.62, 6.12, 31.16], [1.52, 4.27, 31.06], [-2.03, 6.23, 40.73], [-2.35, 1.34, 40.77], [0.86, 5.55, 40.47], [-2.21, 1.39, 38.46], [0.97, 5.58, 38.35], [-0.85, 6.73, 38.17], [1.2, 5.63, 36.16], [-0.63, 6.77, 35.97], [-1.74, 4.88, 35.78], [-0.39, 6.82, 33.77], [-1.51, 4.94, 33.58], [2.4, 6.07, 33.44], [-1.36, 5.01, 31.43], [-2.44, 3.11, 31.33], [0.82, 7.25, 31.09]], "relaxed_positions_A": [[-8.58, 6.03, 7.43], [-6.43, 10.52, 7.53], [-8.58, 9.08, 7.23], [-6.43, 9.09, 9.48], [-8.58, 7.57, 9.52], [-10.72, 6.08, 9.51], [-8.58, 6.07, 11.64], [-6.43, 10.61, 11.65], [-8.58, 9.1, 11.64], [-6.43, 9.1, 13.77], [-8.58, 7.58, 13.77], [-6.43, 6.07, 13.77], [-12.87, 6.07, 15.92], [-6.43, 10.62, 15.92], [-8.58, 9.1, 15.92], [-6.43, 9.1, 18.06], [-8.58, 7.58, 18.06], [-6.43, 6.07, 18.06], [-8.58, 6.07, 20.2], [-6.43, 10.62, 20.2], [-8.58, 9.1, 20.2], [-6.43, 9.1, 22.35], [-8.58, 7.58, 22.35], [-6.43, 6.07, 22.35], [-8.56, 6.06, 24.53], [-6.42, 10.63, 24.5], [-8.55, 9.09, 24.48], [-6.42, 9.14, 26.63], [-8.52, 7.57, 26.63], [-6.35, 6.06, 26.75], [-8.49, 6.1, 28.9], [-6.77, 10.97, 29.01], [-8.54, 9.11, 28.75], [-4.29, 6.03, 7.43], [-6.43, 4.45, 7.53], [-4.29, 9.08, 7.23], [-2.14, 9.09, 9.48], [-4.29, 7.57, 9.52], [-6.43, 6.08, 9.51], [-4.29, 6.07, 11.64], [-6.43, 4.55, 11.65], [-4.29, 9.1, 11.64], [-6.43, 3.03, 13.77], [-4.29, 7.58, 13.77], [-2.14, 6.07, 13.77], [-8.58, 6.07, 15.92], [-6.43, 4.55, 15.92], [-4.29, 9.1, 15.92], [-6.43, 3.03, 18.06], [-4.29, 7.58, 18.06], [-2.14, 6.07, 18.06], [-4.29, 6.07, 20.2], [-6.43, 4.55, 20.2], [-4.29, 9.1, 20.2], [-6.43, 3.03, 22.35], [-4.29, 7.58, 22.35], [-2.14, 6.07, 22.35], [-4.33, 6.07, 24.47], [-6.43, 4.56, 24.51], [-4.29, 9.11, 24.48], [-6.45, 3.09, 26.65], [-4.28, 7.61, 26.59], [-2.16, 6.13, 26.45], [-3.79, 5.9, 28.8], [-6.15, 4.64, 29.03], [-4.27, 9.03, 28.76], [-8.58, 12.1, 7.43], [2.14, 4.45, 7.53], [0.0, 3.01, 7.23], [-10.72, 9.09, 9.48], [-0.0, 1.51, 9.52], [2.14, 6.08, 9.51], [-12.87, 6.07, 11.64], [2.14, 4.55, 11.65], [-0.0, 3.03, 11.64], [-10.72, 9.1, 13.77], [0.0, 1.52, 13.77], [-10.72, 6.07, 13.77], [0.0, 6.07, 15.92], [2.14, 4.55, 15.92], [0.0, 3.03, 15.92], [2.14, 3.03, 18.06], [0.0, 1.52, 18.06], [-10.72, 6.07, 18.06], [0.0, 0.0, 20.2], [2.14, 4.55, 20.2], [0.0, 3.03, 20.2], [2.14, 3.03, 22.35], [0.0, 1.52, 22.35], [-10.72, 6.07, 22.35], [-8.56, 12.13, 24.5], [2.15, 4.54, 24.46], [-0.02, 3.03, 24.5], [-10.69, 9.06, 26.56], [-0.03, 1.5, 26.62], [-10.73, 6.07, 26.7], [3.89, 6.12, 28.89], [2.06, 4.46, 28.56], [0.18, 2.82, 28.85], [0.0, 6.03, 7.43], [-2.14, 4.45, 7.53], [-4.29, 3.01, 7.23], [-2.14, 3.03, 9.48], [-0.0, 7.57, 9.52], [-2.15, 6.08, 9.51], [0.0, 6.07, 11.64], [-2.15, 4.55, 11.65], [-4.29, 3.03, 11.64], [-2.14, 3.03, 13.77], [0.0, 7.58, 13.77], [2.14, 6.07, 13.77], [-4.29, 6.07, 15.92], [-2.14, 4.55, 15.92], [-4.29, 3.03, 15.92], [-2.14, 3.03, 18.06], [0.0, 7.58, 18.06], [2.14, 6.07, 18.06], [0.0, 6.07, 20.2], [-2.14, 4.55, 20.2], [-4.29, 3.03, 20.2], [-2.14, 3.03, 22.35], [0.0, 7.58, 22.35], [2.14, 6.07, 22.35], [0.01, 6.06, 24.44], [-2.15, 4.52, 24.46], [-4.28, 3.04, 24.5], [-2.16, 3.06, 26.78], [-0.02, 7.56, 26.56], [2.09, 6.07, 26.57], [-0.25, 5.75, 28.62], [-2.15, 3.36, 29.48], [-4.48, 2.67, 28.82], [-2.77, 9.23, 40.75], [-3.09, 4.34, 40.8], [-4.17, 2.48, 40.49], [-2.95, 4.4, 38.49], [-4.06, 2.52, 38.37], [-5.88, 3.67, 38.19], [-3.83, 2.56, 36.19], [-5.66, 3.71, 36.0], [-2.48, 7.88, 35.81], [-5.42, 3.76, 33.81], [-2.24, 7.95, 33.59], [-2.64, 3.02, 33.49], [-2.08, 7.99, 31.41], [-3.2, 6.13, 31.16], [-4.26, 4.24, 31.22], [-7.77, 6.2, 40.75], [-3.81, 7.38, 40.8], [-4.88, 5.52, 40.49], [-3.66, 7.43, 38.49], [-4.77, 5.55, 38.37], [-6.6, 6.7, 38.19], [-4.54, 5.6, 36.19], [-6.37, 6.74, 36.0], [-7.48, 4.85, 35.81], [-6.14, 6.78, 33.81], [-7.27, 4.9, 33.63], [-3.36, 6.07, 33.46], [-7.11, 4.92, 31.46], [-3.89, 9.12, 31.41], [-5.02, 7.29, 31.14], [3.67, 6.2, 40.75], [-9.53, 7.38, 40.8], [-10.6, 5.52, 40.49], [-9.38, 7.43, 38.49], [-10.49, 5.55, 38.37], [-12.32, 6.7, 38.19], [-10.26, 5.6, 36.19], [-12.09, 6.74, 36.0], [-8.91, 10.92, 35.81], [-11.84, 6.79, 33.8], [-8.69, 10.96, 33.64], [-9.1, 6.04, 33.45], [-8.5, 10.96, 31.51], [-9.66, 9.11, 31.37], [-10.71, 7.25, 31.03], [-8.49, 9.23, 40.75], [-8.81, 4.34, 40.8], [-5.6, 8.55, 40.49], [-8.67, 4.4, 38.49], [-5.49, 8.58, 38.37], [-7.31, 9.74, 38.19], [-5.26, 8.63, 36.19], [-7.08, 9.77, 36.0], [-8.2, 7.88, 35.81], [-6.85, 9.8, 33.83], [-7.99, 7.92, 33.63], [-4.09, 9.07, 33.52], [-7.85, 7.96, 31.48], [-8.91, 6.08, 31.22], [-5.7, 10.25, 31.13], [-1.34, 3.17, 40.75], [2.62, 4.34, 40.8], [1.55, 2.48, 40.49], [2.77, 4.4, 38.49], [1.66, 2.52, 38.37], [-0.16, 3.67, 38.19], [-10.97, 8.63, 36.19], [0.06, 3.71, 36.0], [-1.05, 1.82, 35.81], [0.31, 3.77, 33.81], [-0.82, 1.88, 33.64], [-9.82, 9.07, 33.5], [-0.64, 1.92, 31.49], [2.62, 6.12, 31.17], [1.49, 4.28, 31.08], [-2.05, 6.2, 40.75], [-2.38, 1.31, 40.8], [0.84, 5.52, 40.49], [-2.23, 1.37, 38.49], [0.95, 5.55, 38.37], [-0.88, 6.7, 38.19], [1.18, 5.6, 36.19], [-0.65, 6.74, 36.0], [-1.76, 4.85, 35.81], [-0.4, 6.81, 33.8], [-1.53, 4.92, 33.63], [2.37, 6.05, 33.47], [-1.35, 5.0, 31.48], [-2.46, 3.1, 31.36], [0.79, 7.25, 31.12]], "largest_force_eV_per_A": 0.044}, "notes_on_the_results": {"warnings": ["The joined cell has rearranged, moving an atom of Ni in ScNiSb by 1.4 Å, and another search could end elsewhere."]}, "run_times": ["structure search with the learned potential PET-MAD and D3 (222 atoms): 279 s on 16 vCPUs (AMD EPYC).", "r²SCAN+rVV10 potentials and edges of a bulk crystal in our DFT code (3 atoms): 5 s on 16 vCPUs (AMD EPYC).", "HSE06 band edges of a bulk crystal in our DFT code (3 atoms): 17 s on 16 vCPUs (AMD EPYC).", "r²SCAN+rVV10 relaxation of a slab in our DFT code, 3 runs (90 to 222 atoms): 72 to 1,272 s each on 16 vCPUs (Intel Xeon).", "r²SCAN+rVV10 single point of a slab in our DFT code, 3 runs (90 to 222 atoms): 106 to 602 s each on 16 vCPUs (Intel Xeon)."]}